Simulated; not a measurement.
{"what": "One Ar atom of 50 eV hits bare Ge(100), with buckled dimers (p(2×2)), along the normal, as an ion from a plasma would", "aimed_at": "point 1 of an evenly scattered sequence", "series": "Other records change one of the energy, the projectile, the angle, the aim and the surface.", "method": "Born–Oppenheimer dynamics on r²SCAN forces from plane-wave PAW DFT in VASP, at a cutoff of 400 eV, with the PAW files Ge_d, H_GW and Ar_GW, the Γ point, Gaussian smearing of 0.08 eV and no dipole correction. Our script moved the atoms by velocity Verlet, with a varying time step. The slab was relaxed in r²SCAN, to forces of 0.02 eV/Å, and starts at rest, with no thermal or zero-point motion. The Ar arrives as a neutral atom with 50 eV far from the surface, and stands for an ion that has been neutralised on its way in. The atoms at the slab's back are on weak springs, with friction and a mass of at least 16 daltons, so that they take up the shock as a deep solid would. Atoms over 6.4 Å to the side of the first contact have a weaker friction, which takes up what would have spread sideways, unless the projectile has touched them or they're off their sites. Spin-polarised states are tried as atoms come loose. They're also tried every 70 steps while a bond is broken. From 457 fs on, up to 32 more trials come every four steps while a recoil of B, C, N, O, S, Se, Mo or W that has been torn from its bonds has no moment, or has come back with a high spin (when a lower one is tried), and up to 20 of them every ten steps while a bond is broken and there's no spin. A torn recoil counts as loose. If a trial's state is lower, and the atom or group that gains the moment is loose, that gets the difference back as motion, having been pulled back by too high a state. Otherwise the difference is lost. Whatever comes clear of the slab is taken out of the cell, and its energy is corrected for the rest of its way by calculating it and the slab apart. The run ends 60 fs after the last atom had 1 eV or was on its way out, or at a limit of time or steps. It goes on for up to 510 fs after the hardest collision while a halogen, or a projectile heavier than He, is driven in and most of the energy is potential, since it may then rebound. If a bond has changed, an atom other than H is over 2 Å from its place, or the slab has gained or lost an atom, it's then relaxed with its back held, which is a sudden quench.", "surface": "The slab was cut from the bulk crystal, with 7 atomic layers and an H-capped back. The lowest 2 layers and their H are held. The p(2×2) buckling stands in for the real face's closely related c(4×2). For this impact it was repeated sideways, to 2 times the area. The cell is Ge₁₁₂H₃₂, over 256 Å², and 9.7 Å thick. Here only 64 atoms count as its back, and the rest are free.", "known_errors": "This is one trajectory, and no yield or mean. The first collision changes smoothly with the aim and the energy, but what leaves and what damage stays can change wholly with a shift of a few tenths of an Å, as a real surface's vibrations would bring. The surface is undamaged, where one under a plasma is soon disordered. The electrons stay in their ground state, so an ion's neutralisation energy and any heating of the electrons are left out. Along the part of its path that lies no more than 1 Å outside the slab, Lindhard and Scharff's formula puts the projectile's loss to them at 4.7 eV (9% of its energy), which is only a rough guide for so slow an atom. The usual cells' sizes and frictions were tested with the learned potential NEP89 and a ZBL repulsion, on 780 impacts of Ar at 25 to 75 eV on 13 surfaces, against cells of about 800 to 1,500 atoms, which for the amorphous ones were wider but no deeper. The projectile's fate was the same in 97%, and the energy that it kept differed by a mean 0.4% of the impact's. Where either cell lost an atom off its top, both lost as many in about 70%. The counts of broken bonds differed by 28% of their mean. This sort of impact hasn't been checked against measurements.", "depths": "Depths count down from the host's top, which is the highest atom of its own elements in the slab at rest, outside any loose molecule, and are negative above that. Bonds are judged by distance.", "first_atoms_near_the_line_of_flight_in_r²SCAN": [{"atom": "Ge", "depth_Å": 1.61, "off_the_line_by_Å": 1.0, "bonded_to": "4 Ge", "its_shortest_bond_Å": 2.44}, {"atom": "Ge", "depth_Å": 2.95, "off_the_line_by_Å": 1.57, "bonded_to": "4 Ge", "its_shortest_bond_Å": 2.47}, {"atom": "Ge", "depth_Å": 4.41, "off_the_line_by_Å": 1.96, "bonded_to": "4 Ge", "its_shortest_bond_Å": 2.47}, {"atom": "Ge", "depth_Å": 5.92, "off_the_line_by_Å": 1.47, "bonded_to": "4 Ge", "its_shortest_bond_Å": 2.43}], "outcome_in_r²SCAN": "The Ar is reflected, and keeps 0.94 eV (1.9% of its energy). Nothing else leaves within 562 fs. Once relaxed, atoms of the slab that have moved by over 1 Å: 19 Ge (the deepest began 4.4 Å beneath the host's top), of which 6 took a like atom's place. The furthest move is 4.69 Å. Bonds between its remaining atoms that are broken: 27 Ge–Ge. New ones: 36 Ge–Ge (2.45 to 2.99 Å).", "the_trajectory_in_r²SCAN": {"fs": 562, "steps": 232, "the_projectile's_greatest_depth_Å": 3.55, "its_closest_approaches_Å": {"Ge": 1.5}, "falls_to_a_lower_electronic_state": ["0.21 eV at 84 fs", "0.01 eV at 490 fs"], "what_came_clear": [{"what": "Ar", "through": "the top", "clear_after_fs": 445, "kinetic_energy_far_away_eV": 0.94, "degrees_from_the_normal": 11, "turned_by_degrees": 169, "cost_of_the_rest_of_its_way_when_taken_out_eV": 0.02}], "greatest_kinetic_energy_of_one_of_the_slab's_atoms_eV": {"Ge": {"in_the_trajectory": 12.53, "from_a_head-on_collision_of_two_free_atoms": 45.79}}, "where_the_energy_is_at_the_end_eV": {"the_motion_of_all_that_left": 0.94, "the_motion_of_all_that_stayed": 9.16, "potential_energy": 22.88, "taken_up_by_friction": 16.68, "lost_in_changes_of_electronic_state": 0.26, "lost_by_the_total's_error": 0.07}, "some_steps": {"columns": ["fs", "the projectile's depth, Å", "its kinetic energy, eV", "its nearest atom, Å", "the slab's kinetic energy, eV", "the potential energy, eV"], "rows": [[0.8, -2.62, 50.03, "Ge 3.90", 0.0, -0.03], [5.0, -1.97, 49.99, "Ge 3.48", 0.0, 0.02], [9.2, -1.32, 49.64, "Ge 2.98", 0.0, 0.38], [13.4, -0.67, 48.12, "Ge 2.50", 0.01, 1.89], [17.8, -0.02, 43.51, "Ge 1.94", 0.11, 6.39], [22.5, 0.61, 31.13, "Ge 1.53", 1.83, 17.11], [23.5, 0.73, 28.15, "Ge 1.50", 3.16, 18.81], [28.1, 1.17, 26.7, "Ge 1.71", 10.98, 12.27], [66.9, 2.82, 13.33, "Ge 1.84", 18.65, 18.04], [157.3, 2.3, 3.86, "Ge 3.05", 12.7, 29.86], [262.0, 0.52, 1.03, "Ge 3.22", 15.07, 26.94], [439.0, -3.03, 0.96, "Ge 4.19", 11.55, 24.01], [481.0, null, null, null, 10.02, 24.47], [523.0, null, null, null, 10.21, 22.99]]}}, "the_hardest_collision": {"about": "The step with the greatest force on the projectile, before anything had left. Its potential energy counts from the slab at rest and the projectile far away, and is a single point in each method on r²SCAN's structures. ", "fs": 23.5, "depth_Å": 0.73, "nearest_atom": "Ge", "distance_Å": 1.5, "r²SCAN_force_eV_per_Å": 55.3, "the_projectile's_kinetic_energy_eV": 28.15, "potential_energy_eV": {"r²SCAN": 18.8, "r²SCAN+rVV10": 18.59, "PBEsol": 17.77, "RPBE": 19.29}, "the_methods'_spread": "1.52 eV, which is 3% of the impact's energy"}, "afterwards": {"about": "The slab was relaxed in r²SCAN to forces of 0.07 eV/Å, which can leave a few tenths of an eV of strain. The lasting energy is that of this slab, and of each atom or group that was taken out, relaxed and at rest, over the untouched slab's and the free projectile's. The other methods' are single points on r²SCAN's structures. One k-point couples the damage to its periodic images, so each method's value includes +2.31 eV, by which a shifted 2×2 mesh changes r²SCAN's on the same structures.", "lasting_energy_eV (negative is downhill)": {"r²SCAN": 10.8, "r²SCAN+rVV10": 10.9, "PBEsol": 8.95, "RPBE": 8.12}, "methods_on_its_sign": "they agree", "starting_places_with_no_like_atom_within_1_Å": "13 Ge", "the_furthest_moves_of_over_1_Å": ["Ge from -2.01 -2.93 -1.61 to 0.84 -6.04 0.44", "Ge from 1.00 0.08 -1.61 to 3.17 2.73 -1.53", "Ge from -6.23 -4.19 -2.95 to -3.48 -2.90 -2.00", "Ge from -1.25 -6.32 -0.83 to -2.09 -8.47 0.87", "Ge from 2.25 -1.37 -3.21 to 3.27 -3.25 -1.71", "Ge from 3.64 2.73 -1.61 to 3.52 4.24 0.38", "Ge from -4.84 -2.75 -4.41 to -6.20 -4.34 -3.08", "Ge from -3.40 -1.36 -2.95 to -4.70 -2.81 -4.41", "Ge from 3.53 -2.79 -1.62 to 3.74 -2.25 0.67", "Ge from -2.96 -4.63 0.00 to -1.69 -6.35 -0.24"]}, "starting_structure": {"about": "36 atoms at and beneath the first contact, relaxed in r²SCAN. All places are in Cartesian Å, with x and y from the aim, and z from the host's top. The line of flight crosses x = y = 0 at z = 2.00.", "cell": [[11.313, 11.313, 0.0], [-11.313, 11.313, 0.0], [0.0, 0.0, 23.7]], "r²SCAN_gap_on_these_k-points_eV": 0.29, "atoms": ["Ge 2.70 1.03 0.00", "Ge 1.83 -3.74 0.00", "Ge -3.83 1.91 -0.01", "Ge -2.96 -4.63 0.00", "Ge 0.13 -2.06 -0.83", "Ge 4.40 -0.66 -0.83", "Ge -1.25 5.00 -0.83", "Ge -1.25 -6.32 -0.83", "Ge -2.01 -2.93 -1.61", "Ge -4.77 0.21 -1.61", "Ge 6.54 0.21 -1.61", "Ge 1.00 0.08 -1.61", "Ge -2.13 2.86 -1.62", "Ge 3.53 -2.79 -1.62", "Ge 3.64 2.73 -1.61", "Ge 0.88 -5.45 -1.61", "Ge 0.88 5.87 -1.61", "Ge -3.40 -1.36 -2.95", "Ge 2.26 4.30 -2.95", "Ge -0.57 1.46 -2.95", "Ge -0.57 -4.19 -3.21", "Ge 5.08 1.46 -3.21", "Ge 2.25 -1.37 -3.21", "Ge -3.40 4.29 -3.21", "Ge -1.96 0.03 -4.41", "Ge 0.82 2.90 -4.41", "Ge -4.84 -2.75 -4.41", "Ge 0.87 -2.80 -4.59", "Ge 3.64 0.07 -4.60", "Ge -4.79 2.85 -4.59", "Ge -0.58 -1.36 -5.92", "Ge 2.21 1.51 -5.92", "Ge -3.35 1.42 -5.92", "Ge -0.56 4.29 -5.92", "Ge 2.30 -4.24 -5.92", "Ge 0.84 0.05 -7.32"]}, "run_times": ["r²SCAN relaxation in VASP (144 atoms): 1,905 s on 32 vCPUs (AMD EPYC).", "single points of a free atom or molecule in VASP, in several spin states (r²SCAN) (1 atoms): 32 s on 16 vCPUs (AMD EPYC).", "a leg of a r²SCAN trajectory in VASP, 12 runs (145 atoms): 7,292 to 8,477 s each on 32 vCPUs (AMD EPYC, Intel Xeon).", "single points in VASP (r²SCAN, r²SCAN+rVV10, PBEsol, RPBE), 3 runs (144 to 145 atoms): 796 to 1,244 s each on 32 vCPUs (AMD EPYC).", "single points of a free atom or molecule in VASP, in several spin states (r²SCAN, r²SCAN+rVV10, PBEsol, RPBE) (1 atoms): 54 s on 16 vCPUs (AMD EPYC).", "r²SCAN relaxation in VASP, after an impact, 2 runs (144 atoms): 3,936 to 14,679 s each on 32 vCPUs (AMD EPYC).", "single point in VASP (r²SCAN), 2 runs (144 atoms): 1,390 to 1,473 s each on 32 vCPUs (AMD EPYC).", "r²SCAN single point in VASP, with Bader's charges by critic2 (144 atoms): 374 s on 32 vCPUs (Intel Xeon)."]}